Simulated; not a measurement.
{"formula": "Cs4UO5", "space_group": "I4/m", "property": "effective masses", "method": {"name": "r²SCAN without spin–orbit coupling or phonons, as the bare bands' conductivity masses, averaged over each edge's carriers at 300 K", "program": "The DFT code and BoltzTraP2 26.3.1"}, "notes": ["A carrier's mass is the harmonic mean over directions.", "The distance to the next band is the least at one k-point, among the states within 0.1 eV of the edge.", "A density-of-states mass gives the effective density of states at 300 K, and can lie under the conductivity mass where a band isn't parabolic.", "Values are capped at 50 mₑ. A heavier mass is only rough, and the interpolation's noise can make it far too light.", "In reality an actinide's 5f bands are much changed by spin–orbit coupling and by correlation, which are left out, so the figures for any edge that is made of them are only a rough guide.", "Coordinates of k are in the reciprocal axes of the conventional cell.", "The remaining notes are on the crystal's structure and ground state.", "Where empty 5f levels set the gap, that in r²SCAN can be far narrower than a hybrid functional's, and we haven't tested it against measurement.", "With spin–orbit coupling a gap in r²SCAN is usually too narrow, so it needn't be nearer the real one than the gap without."], "caution": "Some of these results are doubtful; see the notes after them.", "values": {"electron_mass_mₑ": "over 50", "electron_masses_by_direction_mₑ": {"in the ab plane": "over 50", "along c": "over 50"}, "electron_density_of_states_mass_mₑ": 24, "effective_density_of_conduction_states_at_300_K_per_cm3": 2.9e+21, "conduction_bottom_at": "near k = (0.02, 0.97, 0.34)", "distance_to_the_next_conduction_band_eV": 0.49, "hole_mass_mₑ": 13, "hole_masses_by_direction_mₑ": {"in the ab plane": 10, "along c": 22}, "hole_density_of_states_mass_mₑ": 19, "effective_density_of_valence_states_at_300_K_per_cm3": 2.1e+21, "valence_top_at": "zone-boundary point k = (0.5, 0.5, 0)", "distance_to_the_next_valence_band_eV": 0.0}, "structure": {"cell": {"a": 9.639, "c": 5.095}, "sites": [["Cs", "8h", 0.1938, 0.3899, 0], ["U", "2a", 0, 0, 0], ["O", "2b", 0, 0, 0.5], ["O", "8h", 0.0716, 0.8051, 0]], "relaxed_in": "r²SCAN", "starting_structure": "a guess, made by putting other elements into another crystal's structure, and relaxing or resizing it with learned potentials"}, "ground_state": {"method": "r²SCAN", "program": "dft", "energy_above_hull_meV_per_atom": 81, "magnetic_order": "none"}, "notes_on_the_results": {"notes": ["Electrons, whose edge lies at a point near k = (0.02, 0.97, 0.34): 110 mₑ in the ab plane and 54 along c, with a harmonic mean of 82. Their density-of-states mass, with all bands and valleys, is 23.5 mₑ. At the edge's own wavevector, the next band lies 0.57 eV higher. Among the states within 0.1 eV of the edge, that vertical distance falls to about 0.49 eV.", "HSE06 puts the valence top near k = (0.5, 0.5, 0.44), so the holes' masses may differ from these.", "The remaining notes are on the crystal's structure and ground state.", "The crystal lies 81 meV per atom above another structure of this formula, one from our own calculations in space group I4/m too but with its atoms arranged differently."], "on_the_method": {"known_error": "We have no test on bands as narrow as its electrons' and holes', whose masses depend strongly on the functional, and whose real carriers often hop as small polarons."}}, "run_times": {"this_property": ["r²SCAN single point with band energies, 2 runs (10 atoms, 45 k-points): 9 s (bands at 1 k-point) and 15 s (bands at 42 k-points) on 4 vCPUs (Intel Xeon).", "r²SCAN single point with band energies, 4 runs (10 atoms, 45 k-points): from 5 s (bands at 251 k-points) to 14 s (bands at 320 k-points) on 16 vCPUs, summing to 38 s.", "BoltzTraP2, band interpolation and Boltzmann transport (10 atoms, 6 bands, 467 irreducible k-points): 4 s on 4 vCPUs (AMD EPYC).", "Together these used 12 vCPU-minutes."]}}